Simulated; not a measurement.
{"formula": "RbGdTe2O8", "space_group": "C2/c", "property": "refractive index and optical absorption", "method": {"name": "r²SCAN by independent particles, moved to HSE06's gap, without excitons, local fields, phonons or spin–orbit coupling", "program": "dft", "known_error": "We have no test on magnets, and in our tests on 54 other crystals with direct gaps over 1.2 eV, it missed the refractive index measured below the gap by 3% on average."}, "notes": ["In a magnet one shift for all transitions is crude, and those within an ion's own shell, which colour many such crystals, are missing. If p, d or f levels of Te form a band edge, spin–orbit coupling mixes them, which can brighten a weak or forbidden transition, though not one that parity forbids, and can shrink the spread between polarisations. r²SCAN misplaces the f levels of Gd, so the transitions from or to them are unreliable.", "The onsets share the error of HSE06's gap. In our tests on 150 semiconductors to which it gave 1 to 4 eV, HSE06 missed the measured gap by 0.3 eV on average, and was up to about 1 eV too narrow in ionic ones.", "The remaining notes are on the crystal's structure and ground state.", "The gap in r²SCAN is typically 20 to 30% too narrow, by our tests.", "r²SCAN can choose the wrong magnetic order, or give one to a crystal that really has none."], "caution": "The crystal's structure or ground state is in some doubt; see the notes after the results.", "values": {"refractive_index_at_long_wavelengths": 1.92, "electronic_permittivity": 3.68, "refractive_index_at_589_nm": 1.96, "refractive_index_at_589_nm_by_polarisation": {"along b": 1.94, "at 17° from c": 1.95, "at 56° from a": 1.98}, "birefringence_at_long_wavelengths": 0.027, "birefringence_at_589_nm": 0.035, "abbe_number": 34, "onset_of_direct_absorption_at_1_per_μm_eV": 4.1, "onset_above_band_gap_eV": 0.22, "onset_of_direct_absorption_at_10_per_μm_eV": 4.76, "direct_absorption_at_589_nm_per_μm": 0, "efficiency_of_an_ideal_solar_cell_0.5_μm_thick_by_direct_absorption_percent": 0.0}, "structure": {"cell": {"a": 10.672, "b": 10.829, "c": 7.279, "beta": 129.28}, "sites": [["Rb", "4e", 0, 0.2004, 0.25], ["Gd", "4e", 0, 0.7862, 0.25], ["Te", "8f", 0.1907, 0.4889, 0.6973], ["O", "8f", 0.0222, 0.3922, 0.9697], ["O", "8f", 0.1288, 0.0822, 0.686], ["O", "8f", 0.1824, 0.4308, 0.4327], ["O", "8f", 0.224, 0.1602, 0.141]], "relaxed_in": "r²SCAN", "starting_structure": "a guess, made by putting other elements into another crystal's structure, and relaxing or resizing it with learned potentials"}, "ground_state": {"method": "r²SCAN", "program": "dft", "energy_above_hull_meV_per_atom": 0, "magnetic_order": "antiferromagnetic", "kind_of_order_is_decided_in_this_method": false}, "notes_on_the_results": {"notes": ["Every transition is moved up by 1.13 eV, which makes the least direct gap 3.89 eV, as in HSE06. That is also its band gap, to within 0.02 eV.", "The transition across r²SCAN's least direct gap, at Γ, is weak: its Kane energy 2|p|²/m is 0.06 eV, as a mean over polarisations. The first transition at that point whose mean Kane energy is 1 eV or more lies 0.56 eV higher.", "Some polarisation reaches 1 per μm at 4.02 eV, and at 4.40 eV all of them do, a spread of 0.38 eV. The first polarisation lies nearly perpendicular to the ab plane and the last along b, 90° apart.", "Up to 11 eV, the mean ε₂, smoothed by 0.1 eV, has a peak of 1.9 at 6.6 eV.", "The remaining notes are on the crystal's structure and ground state.", "The magnetic order is undecided, since the lowest states are too close to rank with confidence.", "The gap depends on the order: in r²SCAN and on the same k-points, another state, with a net moment of 7.0 μB per formula unit, has a gap that is 0.07 eV narrower."]}, "run_times": {"this_property": ["HSE06 single point with band energies (24 atoms, 3×3×3 k-mesh, bands at 6 k-points, spin-polarised): 1.9 min on 16 vCPUs (Intel Xeon).", "r²SCAN single point with independent-particle optics (24 atoms, 5×5×5 k-mesh, 202 bands, k·p interpolation between the k-points, spin-polarised): 2.8 min on 16 vCPUs (Intel Xeon).", "r²SCAN single point with independent-particle optics (24 atoms, 5×5×5 k-mesh, 1 k-point for the optics, 62 empty bands, spin-polarised): 2.7 min on 16 vCPUs (Intel Xeon).", "Together these used 2.0 vCPU-hours."]}}